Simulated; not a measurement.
{"series": "Ordered monolayers: R–COOH → RCOO* + H*; bare tetragonal SrTiO₃(001), SrO-ended; 2.20 molecules per nm²", "what_changes": "the tail", "about": "These values are gathered from the members' own records, and the series may have further members that aren't given here. A pair of members is compared in the methods that have both. The methods disagree on it if two put it in opposite orders, each by more than any stated margin, and it's otherwise too close to tell if one is within that margin. Signs are counted likewise. A percentage is null where the mean size is within the margin. Agreement between methods doesn't show that they're right.", "quantities": [{"quantity": "the energy of the equation, per molecule, in eV", "methods_and_checks": ["Plane-wave PAW DFT in VASP 6.6.1, at 0 K with no vibrations. rev-vdW-DF2 relaxed the structures, and r²SCAN+rVV10, optB88-vdW and BEEF-vdW are single points on those. This slab is thin: with four more planes, one layer's change of work function grew by 0.29 eV (12%), and the energy moved by at most 0.05 eV (4%). These calculations missed our marks against measured monolayers, as their changes of work function are off by 69 to 87%, mostly too negative, and their energies are unchecked. A second, harder search of 55 random layers found a packing over 0.1 eV lower for 3 of them, by up to 0.3 eV (16%). It moved their changes of work function, which depend strongly on the packing, by about 0.14 eV (12%) on average, and by up to 1.6 eV."], "members": [{"member": "R = phenyl", "rev-vdW-DF2": -2.67, "r²SCAN+rVV10": -2.89, "optB88-vdW": -2.92, "BEEF-vdW": -2.52}, {"member": "R = 1H,1H,2H,2H-perfluorodecyl", "rev-vdW-DF2": -2.95, "r²SCAN+rVV10": -3.27, "optB88-vdW": -3.54, "BEEF-vdW": -3.05}], "agreement": {"margin": 0.1, "all methods": {"on_each_member's_sign": {"agree": 2, "disagree": 0}, "on_each_pair's_order": {"agree": 1, "disagree": 0}}, "r²SCAN+rVV10 against rev-vdW-DF2": {"on_each_member's_sign": {"agree": 2, "disagree": 0}, "on_each_pair's_order": {"agree": 1, "disagree": 0}, "mean_difference": -0.27, "mean_absolute_difference_as_percent_of_the_mean_size": 9.6, "mean_absolute_difference_in_changes_between_members_as_percent_of_their_mean_size": 35.7}, "optB88-vdW against rev-vdW-DF2": {"on_each_member's_sign": {"agree": 2, "disagree": 0}, "on_each_pair's_order": {"agree": 1, "disagree": 0}, "mean_difference": -0.42, "mean_absolute_difference_as_percent_of_the_mean_size": 14.9, "mean_absolute_difference_in_changes_between_members_as_percent_of_their_mean_size": 121.4}, "BEEF-vdW against rev-vdW-DF2": {"on_each_member's_sign": {"agree": 2, "disagree": 0}, "on_each_pair's_order": {"agree": 1, "disagree": 0}, "mean_difference": 0.025, "mean_absolute_difference_as_percent_of_the_mean_size": 4.4, "mean_absolute_difference_in_changes_between_members_as_percent_of_their_mean_size": 89.3}}}, {"quantity": "the change of work function, in eV", "methods_and_checks": ["Plane-wave PAW DFT in VASP 6.6.1, at 0 K with no vibrations. rev-vdW-DF2 relaxed the structures, and r²SCAN+rVV10, optB88-vdW and BEEF-vdW are single points on those. This slab is thin: with four more planes, one layer's change of work function grew by 0.29 eV (12%), and the energy moved by at most 0.05 eV (4%). These calculations missed our marks against measured monolayers, as their changes of work function are off by 69 to 87%, mostly too negative, and their energies are unchecked. A second, harder search of 55 random layers found a packing over 0.1 eV lower for 3 of them, by up to 0.3 eV (16%). It moved their changes of work function, which depend strongly on the packing, by about 0.14 eV (12%) on average, and by up to 1.6 eV."], "members": [{"member": "R = phenyl", "rev-vdW-DF2": 1.7, "r²SCAN+rVV10": 1.84, "optB88-vdW": 1.72, "BEEF-vdW": 1.77}, {"member": "R = 1H,1H,2H,2H-perfluorodecyl", "rev-vdW-DF2": 1.6, "r²SCAN+rVV10": 1.74, "optB88-vdW": 1.61, "BEEF-vdW": 1.66}], "agreement": {"margin": 0.3, "all methods": {"on_each_member's_sign": {"agree": 2, "disagree": 0}, "on_each_pair's_order": {"agree": 0, "disagree": 0, "too_close_to_tell": 1}}, "r²SCAN+rVV10 against rev-vdW-DF2": {"on_each_member's_sign": {"agree": 2, "disagree": 0}, "on_each_pair's_order": {"agree": 0, "disagree": 0, "too_close_to_tell": 1}, "mean_difference": 0.14, "mean_absolute_difference_as_percent_of_the_mean_size": 8.5, "mean_absolute_difference_in_changes_between_members_as_percent_of_their_mean_size": null}, "optB88-vdW against rev-vdW-DF2": {"on_each_member's_sign": {"agree": 2, "disagree": 0}, "on_each_pair's_order": {"agree": 0, "disagree": 0, "too_close_to_tell": 1}, "mean_difference": 0.015, "mean_absolute_difference_as_percent_of_the_mean_size": 0.9, "mean_absolute_difference_in_changes_between_members_as_percent_of_their_mean_size": null}, "BEEF-vdW against rev-vdW-DF2": {"on_each_member's_sign": {"agree": 2, "disagree": 0}, "on_each_pair's_order": {"agree": 0, "disagree": 0, "too_close_to_tell": 1}, "mean_difference": 0.065, "mean_absolute_difference_as_percent_of_the_mean_size": 3.9, "mean_absolute_difference_in_changes_between_members_as_percent_of_their_mean_size": null}}}]}